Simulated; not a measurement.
{"formula": "Pd2InSi", "space_group": "P2_1/c", "property": "plasma frequency and Fermi velocity", "method": {"name": "r²SCAN", "program": "The DFT code and BoltzTraP2 26.3.1", "known_error": "In our tests on 28 metals, its plasma frequencies missed the measured ones by 13% in the median and were mostly too high, most of all in the magnets Fe and FeSn, at 1.7 and 2.6 times the measured."}, "notes": ["BoltzTraP2 interpolated the bands from 1568 irreducible k-points. The sums over the Fermi surface are at 300 K, without spin–orbit coupling. The plasma frequency is Drude's, unscreened. All electrons are taken to have one mean free path λ, which isn't calculated. Correlations that make electrons heavier are left out."], "structure": {"cell": {"a": 7.246, "b": 6.442, "c": 5.746, "beta": 89.78}, "sites": [["Pd", "4e", 0.0915, 0.1967, 0.4931], ["Pd", "4e", 0.3113, 0.7038, 0.0155], ["In", "4e", 0.391, 0.1052, 0.2053], ["Si", "4e", 0.1135, 0.5491, 0.3184]], "relaxed_in": "r²SCAN", "starting_structure": "a guess, made by putting other elements into another crystal's structure, and relaxing or resizing it with learned potentials"}, "values": {"plasma_frequency_eV": 3.79, "rms_fermi_velocity_1e5_m_per_s": 6.34, "resistivity_times_mean_free_path_1e-16_ohm_m2": 22.8, "lowest_plasma_frequency_eV": 3.24, "highest_plasma_frequency_eV": 4.41, "resistivity_times_mean_free_path_along_best_axis_1e-16_ohm_m2": 17.6, "resistivity_times_mean_free_path_along_worst_axis_1e-16_ohm_m2": 31.3}, "ground_state": {"method": "r²SCAN", "program": "dft", "energy_above_hull_meV_per_atom": 0, "magnetic_order": "none"}, "notes_on_the_results": {"notes": ["The plasma frequency is 4.41 eV at 8° from c, 3.62 at 8° from the normal to the bc plane and 3.24 along b, with a root mean square of 3.79. On their own k-mesh, these sums have 0.23 states per eV and atom at the Fermi level.", "The resistivity times λ is 17.6 × 10⁻¹⁶ Ω m² at 9° from c, 23.6 at 9° from the normal to the bc plane and 31.3 along b, with a harmonic mean of 22.8."]}, "run_times": {"this_property": ["r²SCAN single point with band energies, 8 runs (16 atoms, 160 k-points): from 19 s (bands at 86 k-points) to 44 s (bands at 784 k-points) on 16 vCPUs (AMD EPYC), summing to 4.3 min.", "BoltzTraP2, band interpolation and Boltzmann transport, 4 runs (16 atoms, 7 bands): from 4 s (86 irreducible k-points) to 14 s (1,568 irreducible k-points) on 4 vCPUs (AMD EPYC), summing to 27 s.", "Together these used 71 vCPU-minutes."]}}